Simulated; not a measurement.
{"formula": "Ca2GeSe4", "space_group": "Pnma", "property": "Bader charges", "method": {"name": "r²SCAN+rVV10, with Bader's analysis of the density", "program": "our DFT code", "known_error": "In our tests on over 100 crystals, our DFT code's and VASP's mean charges of an element differed by 0.01 e in the median, and by about 0.3 e at most, in perchlorates, where our DFT code's match a calculation with all the electrons."}, "notes": ["A Bader charge is not an oxidation state: in a salt it's usually smaller, and in an alloy it also counts how the atoms share the space.", "Our own script averages the atoms' charges, and gives any maximum of the density on a bond between two like atoms of a non-metal or metalloid to those atoms.", "The remaining notes are on the crystal's structure and ground state.", "The gap in r²SCAN+rVV10 is typically 20 to 30% too narrow, by our tests."], "caution": "The crystal's structure or ground state is in some doubt; see the notes after the results.", "structure": {"cell": {"a": 14.154, "b": 8.543, "c": 6.61}, "sites": [["Ca", "4a", 0, 0, 0], ["Ca", "4c", 0.2272, 0.25, 0.4786], ["Ge", "4c", 0.4077, 0.25, 0.9027], ["Se", "4c", 0.0622, 0.25, 0.7356], ["Se", "4c", 0.408, 0.25, 0.2557], ["Se", "8d", 0.1713, 0.5343, 0.2533]], "relaxed_in": "r²SCAN+rVV10", "starting_structure": "a guess, made by putting other elements into another crystal's structure, and relaxing or resizing it with learned potentials"}, "values": {"mean_charges_e": {"Ca": 1.51, "Ge": 1.08, "Se": -1.03}, "mean_basin_volumes_Å3": {"Ca": 14.2, "Ge": 15.8, "Se": 38.8}}, "ground_state": {"method": "r²SCAN+rVV10", "program": "our DFT code", "energy_above_hull_meV_per_atom": 20, "magnetic_order": "none"}, "notes_on_the_results": {"notes": ["The remaining notes are on the crystal's structure and ground state.", "Learned potentials relaxed some other structures of this formula and put them higher, and DFT didn't calculate them, so one may still be lower."]}, "run_times": {"this_property": ["Our DFT code, r²SCAN+rVV10 single point with Bader charges (28 atoms, 48 k-points): 37 s on 16 vCPUs (AMD EPYC)."]}}